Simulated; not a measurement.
{"formula": "Ba4Cu3In", "space_group": "Pmm2", "property": "orbital make-up of the electronic states", "method": {"name": "r²SCAN, with Löwdin's projections of the states", "program": "our DFT code", "known_error": "In our tests on 61 crystals, our DFT code and VASP agreed within 0.05 eV on a centre and 1 point on a share nine times in ten, but another choice of orbitals often changes a share by 10 to 60% of itself, and typically moves a centre by 0.1 eV, or by 0.3 for an early metal's d and 0.7 for a metal's p."}, "notes": ["Our DFT code projects the states on free atoms' orbitals, made orthogonal by Löwdin's method, and our own script averages over energy, so counts and shares are approximate.", "A shell's centre is the mean energy of the middle 80% of its filled states, over all its element's atoms, and its marks are the means around their 10% and 90% points. Its count includes its share of the bonds, so a formally empty shell has one too.", "Energies are from the Fermi level, and states are counted down to −12 eV, or −17 for Ba 5p, In 5s and In 5p. A shell may have gaps between its marks, so its centre is a mean and needn't be a level. Weight in a distant band can pull a mark far out, and the centre too.", "Densities of states are of both spins, and are converged to about 5%, except beside narrow peaks and in dips. Those at the Fermi level are averaged over about 0.1 eV, so beside a steep edge they take in its tail.", "The rest of the states lies in shells that aren't named, such as most elements' outer s, or in no orbital, as between the atoms. Most metals' empty p shells aren't projected on, so their neighbours' counts and shares take in part of that weight.", "The empty d shell of Ba is projected on for the shares, and not for the counts.", "The d shell of Ba is wide enough to take in part of the neighbours' states, so its weight at the Fermi level can be too high.", "These states are calculated without spin–orbit coupling, which would split Ba 5p and In 5p."], "caution": "The crystal's structure or ground state is in some doubt; see the notes after the results.", "values": {"filled_shells": {"Ba 5p": {"electrons_per_atom": 6.0, "centre_eV": -14.3, "lower_mark_eV": -14.7, "upper_mark_eV": -14.0}, "Cu 3d": {"electrons_per_atom": 9.9, "centre_eV": -2.73, "lower_mark_eV": -3.1, "upper_mark_eV": -2.3}, "In 5s": {"electrons_per_atom": 1.6, "centre_eV": -5.18, "lower_mark_eV": -6.1, "upper_mark_eV": -1.9}, "In 5p": {"electrons_per_atom": 3.2, "centre_eV": -1.22, "lower_mark_eV": -4.7, "upper_mark_eV": -0.1}}, "states_at_the_fermi_level_per_eV_per_atom": 0.96, "mean_states_per_eV_per_atom_in_ranges_from_the_fermi_level": {"−1.5 to 0 eV": 0.56, "−0.3 to 0 eV": 0.95, "0 to 0.3 eV": 0.81, "0 to 1.5 eV": 1.04}, "shares_at_the_fermi_level_percent": {"Ba 5d": 58, "In 5p": 19, "Cu 3d": 4, "the rest": 19}, "states_at_the_fermi_level_per_eV_per_atom_of_its_element": {"Ba 5d": 1.11, "Cu 3d": 0.094, "In 5s": 0.017, "In 5p": 1.47}}, "structure": {"cell": {"a": 5.022, "b": 4.715, "c": 11.584}, "sites": [["Ba", "1a", 0, 0, 0], ["Ba", "1b", 0, 0.5, 0.3023], ["Ba", "1c", 0.5, 0, 0.4998], ["Ba", "1d", 0.5, 0.5, 0.7773], ["Cu", "1a", 0, 0, 0.6773], ["Cu", "1b", 0, 0.5, 0.5999], ["Cu", "1c", 0.5, 0, 0.2024], ["In", "1d", 0.5, 0.5, 0.0961]], "relaxed_in": "r²SCAN", "starting_structure": "a guess, made by putting other elements into a known structure and scaling its cell"}, "ground_state": {"method": "r²SCAN", "program": "our DFT code", "energy_above_hull_meV_per_atom": 101, "magnetic_order": "none"}, "notes_on_the_results": {"notes": ["Within 1.5 eV of the Fermi level the density of states, per eV and atom and averaged over about 0.1 eV, is highest (1.33) at +1.10 eV. Within 1.5 eV of the Fermi level it is lowest (0.23) at −1.25 eV.", "The remaining notes are on the crystal's structure and ground state.", "The crystal's relaxation moved far from the starting structure."]}, "run_times": {"this_property": ["Our DFT code, r²SCAN single point with density of states, 2 runs (8 atoms, 168 k-points, 1,092-point k-mesh for the density of states): 52 to 55 s each on 16 vCPUs (AMD EPYC).", "Of these, the runs added for the analysis of the shells (methods run: r²SCAN) used 15 vCPU-minutes.", "Of these, the runs added for the analysis of the Fermi level (methods run: r²SCAN) used 14 vCPU-minutes.", "A calculation may also rest on runs that weren't added for it."]}}